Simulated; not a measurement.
{"formula": "PuTcF7", "space_group": "P2_1", "property": "Bader charges", "method": {"name": "r²SCAN+U (U = 1 eV on Pu), with Bader's analysis of the density", "program": "our DFT code", "known_error": "In our tests on over 100 crystals, our DFT code's and VASP's mean charges of an element differed by 0.01 e in the median, and by about 0.3 e at most, in perchlorates, where our DFT code's match a calculation with all the electrons."}, "notes": ["Sites are numbered by element in the order of the structure's list, and are given only where an element's atoms differ by 0.05 e or more.", "A Bader charge is not an oxidation state: in a salt it's usually smaller, and in an alloy it also counts how the atoms share the space.", "Our own script averages the atoms' charges, and gives any maximum of the density on a bond between two like atoms of a non-metal or metalloid to those atoms.", "The values leave out spin–orbit coupling.", "The remaining notes are on the crystal's structure and ground state.", "r²SCAN+U can choose the wrong magnetic order, or give one to a crystal that really has none."], "caution": "The crystal's structure or ground state is in some doubt; see the notes after the results.", "values": {"mean_charges_e": {"Pu": 2.44, "Tc": 2.45, "F": -0.7}, "charges_of_unlike_sites_e": {"F1": -0.77, "F2": -0.68, "F3": -0.68, "F4": -0.68, "F5": -0.69, "F6": -0.69, "F7": -0.69}, "mean_basin_volumes_Å3": {"Pu": 17.6, "Tc": 10.5, "F": 15.2}}, "structure": {"cell": {"a": 6.112, "b": 5.662, "c": 8.336, "beta": 101.04}, "sites": [["Pu", "2a", 0.17, 0, 0.1851], ["Tc", "2a", 0.3015, 0.0101, 0.7194], ["F", "2a", 0.0686, 0.6737, 0.0243], ["F", "2a", 0.0395, 0.8153, 0.7132], ["F", "2a", 0.1196, 0.2923, 0.7152], ["F", "2a", 0.248, 1.004, 0.4838], ["F", "2a", 0.3625, 0.0218, 0.9579], ["F", "2a", 0.4414, 0.7098, 0.2838], ["F", "2a", 0.5032, 0.2358, 0.2678]], "relaxed_in": "r²SCAN+U (U = 1 eV on Pu)", "starting_structure": "a guess, made by putting other elements into another crystal's structure, and relaxing or resizing it with learned potentials"}, "ground_state": {"method": "r²SCAN+U", "program": "our DFT code", "energy_above_hull_meV_per_atom": 0, "magnetic_order": "ferrimagnetic", "kind_of_order_is_decided_in_this_method": false}, "notes_on_the_results": {"notes": ["The basins leave out 5% of the cell, where the density is under 0.001 electrons per bohr³.", "The remaining notes are on the crystal's structure and ground state.", "The ground state's moments on plutonium are the spins alone, without the orbital moments that spin–orbit coupling brings. The real moments on plutonium, and their order, may be quite different, or they may vanish.", "The magnetic order is undecided, since the lowest states are too close to rank with confidence.", "The crystal has moments on Tc, which has no U, and in our tests on such compounds the gap in r²SCAN+U was typically a third of HSE06's.", "A further run with spin–orbit coupling ended with markedly other moments than the ground state's, which may or may not be the coupling's doing."]}, "run_times": {"this_property": ["Our DFT code, r²SCAN+U single point with Bader charges (18 atoms, 144 k-points, spin-polarised): 4.0 min on 16 vCPUs (Intel Xeon)."]}}